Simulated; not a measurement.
{"formula": "KLi2VS4", "space_group": "Ama2", "property": "orbital make-up of the electronic states", "method": {"name": "r²SCAN+rVV10, with Löwdin's projections of the states", "program": "our DFT code", "known_error": "In our tests on 61 crystals, our DFT code and VASP agreed within 0.05 eV on a centre and 1 point on a share nine times in ten, but another choice of orbitals often changes a share by 10 to 60% of itself, and typically moves a centre by 0.1 eV, or by 0.3 for an early metal's d and 0.7 for a metal's p."}, "notes": ["Our DFT code projects the states on free atoms' orbitals, made orthogonal by Löwdin's method, and our own script averages over energy, so counts and shares are approximate.", "A shell's centre is the mean energy of the middle 80% of its filled states, over all its element's atoms, and its marks are the means around their 10% and 90% points. Its count includes its share of the bonds, so a formally empty shell has one too.", "Energies are from the valence-band top, and states are counted down to −17 eV. A shell may have gaps between its marks, so its centre is a mean and needn't be a level. Weight in a distant band can pull a mark far out, and the centre too.", "The shares of the highest filled and the lowest empty state are means over any states that are degenerate with them. Those within 0.3 eV can differ, since a flatter band nearby can outweigh that state.", "The rest of the states lies in shells that aren't named, such as most elements' outer s, or in no orbital, as between the atoms. Most metals' empty p shells aren't projected on, so their neighbours' counts and shares take in part of that weight.", "The remaining notes are on the crystal's structure and ground state.", "The gap in r²SCAN+rVV10 is typically 20 to 30% too narrow, by our tests."], "values": {"filled_shells": {"K 3p": {"electrons_per_atom": 6.0, "centre_eV": -13.22, "lower_mark_eV": -13.3, "upper_mark_eV": -13.2}, "V 3d": {"electrons_per_atom": 3.8, "centre_eV": -2.48, "lower_mark_eV": null, "upper_mark_eV": -1.9}, "S 3p": {"electrons_per_atom": 4.8, "centre_eV": -1.97, "lower_mark_eV": -3.0, "upper_mark_eV": -0.6}}, "shares_within_0.3_eV_of_the_valence_band_top_percent": {"S 3p": 97, "V 3d": 1, "the rest": 2}, "shares_within_0.3_eV_of_the_conduction_band_bottom_percent": {"V 3d": 69, "S 3p": 25, "the rest": 6}, "shares_of_the_highest_filled_state_percent": {"S 3p": 98, "V 3d": 1, "the rest": 1}, "shares_of_the_lowest_empty_state_percent": {"V 3d": 73, "S 3p": 20, "the rest": 7}}, "structure": {"cell": {"a": 7.279, "b": 18.375, "c": 5.731}, "sites": [["K", "4b", 0.25, 0.1875, 0], ["Li", "4a", 0, 0, 0.2988], ["Li", "4b", 0.25, 0.3908, 0.233], ["V", "4b", 0.25, 0.3793, 0.7329], ["S", "4b", 0.25, 0.2896, 0.5009], ["S", "4b", 0.25, 0.4796, 0.5341], ["S", "8c", 0.0099, 0.3776, 0.9513]], "relaxed_in": "r²SCAN+rVV10", "starting_structure": "a guess, made by putting other elements into another crystal's structure, and relaxing or resizing it with learned potentials"}, "ground_state": {"method": "r²SCAN+rVV10", "program": "our DFT code", "energy_above_hull_meV_per_atom": 19, "magnetic_order": "none"}, "notes_on_the_results": {"notes": ["Part of V 3d lies far down, among the s bands, which pull its lower mark down to −5.4 eV, so that isn't given as a value.", "The highest energy at which K 3p holds most of the states is −13.14 eV, and the next band begins 0.70 eV above that."]}, "run_times": {"this_property": ["Our DFT code, r²SCAN+rVV10 single point with density of states (16 atoms, 100 k-points, 800-point k-mesh for the density of states): 1.7 min on 16 vCPUs (Intel Xeon)."]}}